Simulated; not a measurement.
{"material": "P-6m2 TaN(10-10) on R-3m NaHF₂(01-12)", "family": "metals on semiconductors and insulators", "design": {"substrate": "NaHF2", "film": "TaN P-6m2", "fit": 1}, "method": "One abrupt interface between two stoichiometric slabs in vacuum, at 0 K, with the film strained to the substrate. Indices are on the axes of each space group's standard setting. Each crystal was relaxed beforehand in r²SCAN+rVV10 in VASP. The learned potential PET-MAD ranked its faces and endings, and with D3 chose the arrangement, and but for magnetic metals and some other magnets set the film's thinning and inner displacements and each slab's far face, which DFT holds as they are. r²SCAN+rVV10 in our DFT code (PAW, 480 eV, dipole correction) relaxed up to 6 Å on each side of the interface, and the same atoms of each slab alone, for up to three pairs of endings. The values are those of the pair with the highest work of separation less the cost of its two cuts, which is the potential's less what the bare slabs gain in DFT. Band edges are those of the unstrained bulk crystals in HSE06, plus any spin–orbit shift from r²SCAN in VASP, lined up by the atoms' potentials in each slab's middle, and followed to the interface along any field there.", "check_against_measurements": {"summary": "The barriers were compared with published measurements on 249 pairs, whatever face was measured and with a pair's two barriers related by its measured gap, and were 0.45 eV off for electrons and 0.53 for holes (root mean square), with the largest misses on wide gaps. Their differences between two substrates under one metal beat predicting none, though for electrons only narrowly without the gaps of over 5 eV, but those between two metals on one substrate didn't: they were 0.44 eV off against 0.38, though 70% of those measured at 0.2 eV or more had the right sign. The works were compared with those of 62 pairs, mostly from liquid drops on ceramics or glass and then raised by 28% (the median by which the solid metals' calculated surface energies exceed their liquids' measured surface tensions), and were 0.76 J/m² too high on average, most of all on nitrides, SiC and diamond, and their differences were worse than predicting none (1.04 against 0.54 J/m²). The dipole is unchecked. Where two metals' barriers were calculated to differ by 0.65 eV or more, the measured difference was typically a third of that, so a ranking of metals is the calculation's, and may not hold in real contacts. The 25 electron barriers that were calculated at 0.6 eV or less, with 1.5 eV or more for holes, were 0.5 eV too low on average. About a fifth of the library was added after this comparison: most of its magnets, ordered alloys and semimetals, every crystal of over 24 atoms, and those with Pr, Nd or a noble gas. Eleven electron barriers with those metals, seven of them Cr's, were then 0.77 eV off, or 0.43 without Cr on BN, which was 2.2 eV too low. Three more were stopped unfinished.", "properties": {"electron barrier": {"bar": "missed, with an error in a change of substrate of 0.63 eV, against a bar of 0.40 and 1.31 for predicting no change", "least_change_taken_as_resolved": "0.65 eV"}, "hole barrier": {"bar": "missed, with an error in a change of substrate of 0.80 eV, against a bar of 0.40 and 1.71 for predicting no change", "least_change_taken_as_resolved": "0.8 eV"}}, "failed": {"a barrier's change between two metals on one substrate": "an error of 0.44 eV, against a bar of 0.40 and 0.38 for predicting no change", "work of separation": "an error in a change of 1.04 J/m², against a bar of 0.45 and 0.54 for predicting no change"}}, "known_limit": "Against measurements of liquid metals on crystals with a gap, this method's works of separation did worse than predicting no change. They are those of ideal, clean faces, and can be many times the measured ones, above all on diamond, SiC and nitrides. Our DFT code often warns that a k-mesh, which is shifted off Γ, lacks the crystal's symmetry. For 107 bulk crystals with that warning, the HSE06 gaps were within 0.1 eV of VASP's. Its effect on the slabs is untested.", "warnings": ["Nothing tests how far the two crystals would react in time, or whether this interface could be grown. Other faces, endings or oxygen contents can give very different values."], "substrate": {"formula": "NaHF2", "space_group": "R-3m", "lattice_lengths_A": [3.359, 3.359, 13.72], "face": "(01-12)", "cells_in_the_ending": 1, "outer_planes_before_relaxing": "F, NaH at 0.4 Å, F at 0.9 Å, F at 2.7 Å", "on_the_relaxed_bare_face": "each element's outermost atom lies at a depth of 0.0 Å for F, 0.4 Å for H and 0.5 Å for Na", "hse06_gap_eV": 9.41, "r2scan_rvv10_gap_without_spin_orbit_coupling_eV": 7.84, "spin_orbit_coupling_included": false, "bare_ionisation_energy_eV": 9.85, "bare_electron_affinity_eV": 0.44}, "film": {"formula": "TaN", "space_group": "P-6m2", "lattice_lengths_A": [2.931, 2.931, 2.881], "face": "(10-10)", "cells_in_the_ending": 1, "outer_planes_before_relaxing": "N, Ta at 0.8 Å, N at 2.5 Å", "on_the_relaxed_bare_face": "each element's outermost atom lies at a depth of 0.0 Å for N and 0.6 Å for Ta", "note": "The lattice lengths are the unstrained crystal's, and the bare levels the strained film's.", "bare_work_function_eV": 5.42}, "fit": "6 cells of TaN(10-10) on 3 of NaHF₂(01-12), with [1-210] along [20-2-1], in 50.1 Å² and 144 atoms; the film is strained by +3.0% and −4.0% in the plane and +0.2% along its normal", "values": {"electron_barrier_eV": 3.85, "hole_barrier_eV": 5.57, "work_of_separation_J_per_m2": 0.4, "shortest_distance_across_A": 2.3, "interface_dipole_eV": 1.14}, "standard_errors": {}, "definitions": {"electron_barrier_eV": "The substrate's conduction edge less the Fermi level.", "hole_barrier_eV": "The Fermi level less the substrate's valence edge.", "work_of_separation_J_per_m2": "The energy to part the interface into two relaxed slabs, with the film still strained.", "shortest_distance_across_A": "The shortest distance between an atom of the substrate and one of the film.", "interface_dipole_eV": "How far joining raises the film's levels against the substrate's, from where a common vacuum level puts them."}, "search": ["the learned potential PET-MAD, with D3's dispersion, relaxed 32 placings, and has a work of separation of 0.40 J/m² for this one", "NaHF₂ ends, before relaxing and in one cell of its face, in F, NaH at 0.4 Å, F at 0.9 Å, F at 2.7 Å", "TaN ends, before relaxing and in one cell of its face, in N, Ta at 0.8 Å, N at 2.5 Å"], "other_endings": [], "bonding": "shortest distance across 2.30 Å (Ta–F, the film's atom first); contacts within 1.17 times their covalent radii and 0.7 Å of both atoms' shortest: Ta–F 4.0 per nm² at 2.30–2.59 Å, N–Na 4.0 per nm² at 2.66–2.72 Å, Ta–Na 2.0 per nm² at 3.39 Å", "structure": {"cell_A": [[3.359, 4.968, 0.0], [-6.718, 4.968, 0.0], [0.0, 0.0, 43.2]], "symbols": "F Na H F F Na H F F Na H F F Na H F F Na H F F Na H F F Na H F F Na H F F Na H F F Na H F F Na H F F Na H F F Na H F F Na H F F Na H F F Na H F F Na H F F Na H F F Na H F F Na H F F Na H F Ta N Ta N Ta N Ta N Ta N Ta N Ta N Ta N Ta N Ta N Ta N Ta N Ta N Ta N Ta N Ta N Ta N Ta N Ta N Ta N Ta N Ta N Ta N Ta N Ta N Ta N Ta N Ta N Ta N Ta N", "substrate_atoms": 84, "positions_from_the_learned_potential_A": [[-1.68, 6.55, 6.62], [-3.36, 2.96, 7.06], [-1.68, 5.53, 6.98], [-5.04, 4.42, 7.39], [-3.36, 2.78, 9.3], [-5.04, 4.23, 9.7], [-0.0, 6.71, 9.74], [-0.0, 5.66, 10.17], [-5.04, 3.95, 11.98], [-0.0, 5.39, 12.42], [-1.68, 7.88, 12.42], [-1.68, 6.83, 12.87], [-0.0, 5.09, 14.66], [-1.68, 6.53, 15.1], [-3.36, 4.04, 15.1], [-3.36, 7.97, 15.55], [-1.68, 6.23, 17.34], [-3.36, 2.7, 17.78], [-1.68, 5.18, 17.78], [-5.04, 4.13, 18.22], [-0.01, 7.38, 20.06], [-4.99, 3.92, 20.45], [-0.03, 6.33, 20.51], [-3.33, 5.4, 20.99], [-4.96, 3.68, 22.7], [-3.23, 5.34, 23.24], [-1.42, 7.81, 23.29], [-1.25, 6.76, 23.95], [-5.04, 6.55, 6.62], [-3.36, 7.92, 7.06], [-5.04, 5.53, 6.98], [1.68, 4.42, 7.39], [-3.36, 7.75, 9.3], [1.68, 4.23, 9.7], [-3.36, 6.71, 9.74], [-3.36, 5.66, 10.17], [1.68, 3.95, 11.98], [-3.36, 5.39, 12.42], [1.68, 2.91, 12.42], [-5.04, 6.83, 12.87], [-3.36, 5.09, 14.66], [-5.04, 6.53, 15.1], [-3.36, 9.01, 15.1], [0.0, 3.0, 15.55], [-5.04, 6.23, 17.34], [-3.36, 7.66, 17.78], [-5.04, 5.18, 17.78], [1.68, 4.13, 18.22], [-3.34, 7.45, 20.05], [1.67, 3.9, 20.48], [-3.34, 6.43, 20.5], [0.04, 0.32, 20.93], [1.68, 3.45, 22.78], [-0.05, 0.08, 23.2], [1.63, 2.49, 23.29], [-5.11, 6.36, 23.76], [-1.68, 1.58, 6.62], [-0.0, 2.96, 7.06], [1.68, 5.53, 6.98], [-1.68, 4.42, 7.39], [-0.0, 2.78, 9.3], [-1.68, 4.23, 9.7], [-0.0, 1.74, 9.74], [-0.0, 0.69, 10.17], [-1.68, 3.95, 11.98], [-0.0, 0.42, 12.42], [-1.68, 2.91, 12.42], [-1.68, 1.86, 12.87], [-0.0, 0.12, 14.66], [-1.68, 1.56, 15.1], [-0.0, 4.04, 15.1], [-3.36, 3.0, 15.55], [-1.68, 1.26, 17.34], [-0.0, 2.7, 17.78], [1.68, 5.18, 17.78], [-1.68, 4.13, 18.22], [-0.0, 2.42, 20.07], [-1.71, 3.86, 20.5], [0.01, 1.38, 20.51], [-0.06, 5.29, 20.94], [-1.78, 3.74, 22.78], [-0.02, 4.99, 23.21], [-1.76, 2.54, 22.94], [-1.72, 1.48, 22.97], [-0.61, 2.73, 36.58], [-2.57, 2.32, 35.75], [-1.46, 1.49, 34.05], [-0.06, 6.04, 33.21], [-0.62, 2.73, 31.52], [-2.58, 2.32, 30.67], [-1.46, 1.49, 28.98], [-0.06, 6.05, 28.12], [1.06, 5.22, 26.42], [-2.55, 2.33, 25.77], [1.07, 5.22, 36.58], [-0.89, 4.8, 35.75], [0.22, 3.97, 34.05], [-1.74, 3.56, 33.21], [1.06, 5.21, 31.52], [-0.9, 4.8, 30.67], [0.22, 3.97, 28.98], [-1.74, 3.56, 28.14], [-0.62, 2.73, 26.39], [-0.89, 4.77, 25.74], [-2.85, 4.39, 36.58], [-4.81, 3.98, 35.75], [-3.69, 3.14, 34.05], [-2.3, 7.7, 33.21], [-2.86, 4.38, 31.52], [-4.82, 3.97, 30.67], [-3.7, 3.14, 28.97], [-2.29, 7.69, 28.11], [-1.18, 6.87, 26.22], [-4.82, 3.99, 25.73], [-1.17, 6.87, 36.58], [-3.13, 6.46, 35.75], [-2.02, 5.63, 34.05], [-3.98, 5.21, 33.21], [-1.18, 6.87, 31.52], [-3.14, 6.46, 30.67], [-2.01, 5.63, 28.96], [-3.98, 5.22, 28.12], [-2.86, 4.37, 26.42], [-3.16, 6.44, 25.76], [-5.09, 6.05, 36.58], [-0.33, 0.66, 35.75], [-5.93, 4.8, 34.05], [2.18, 4.38, 33.21], [-5.1, 6.04, 31.52], [-0.34, 0.66, 30.67], [-5.93, 4.8, 28.97], [2.18, 4.39, 28.15], [-3.42, 8.52, 26.41], [-0.36, 0.63, 25.74], [-3.41, 8.53, 36.58], [1.35, 3.15, 35.75], [-4.25, 7.28, 34.05], [0.5, 1.9, 33.21], [-3.42, 8.52, 31.52], [1.34, 3.14, 30.67], [-4.26, 7.28, 28.97], [0.51, 1.9, 28.12], [-5.1, 6.05, 26.3], [1.34, 3.18, 25.78]], "relaxed_positions_A": [[-1.68, 6.55, 6.62], [-3.36, 2.96, 7.06], [-1.68, 5.53, 6.98], [-5.04, 4.42, 7.39], [-3.36, 2.78, 9.3], [-5.04, 4.23, 9.7], [-0.0, 6.71, 9.74], [-0.0, 5.66, 10.17], [-5.04, 3.95, 11.98], [0.0, 5.39, 12.42], [-1.68, 7.88, 12.42], [-1.68, 6.83, 12.87], [0.0, 5.09, 14.66], [-1.68, 6.53, 15.1], [-3.36, 4.04, 15.1], [-3.36, 7.97, 15.55], [-1.68, 6.23, 17.34], [-3.36, 2.7, 17.78], [-1.68, 5.18, 17.78], [-5.04, 4.13, 18.22], [-0.01, 7.37, 20.04], [-5.0, 3.9, 20.46], [-0.03, 6.31, 20.49], [-3.34, 5.37, 20.95], [-4.96, 3.68, 22.71], [-3.25, 5.36, 23.2], [-1.41, 7.81, 23.31], [-1.24, 6.75, 23.96], [-5.04, 6.55, 6.62], [-3.36, 7.92, 7.06], [-5.04, 5.53, 6.98], [1.68, 4.42, 7.39], [-3.36, 7.75, 9.3], [1.68, 4.23, 9.7], [-3.36, 6.71, 9.74], [-3.36, 5.66, 10.17], [1.68, 3.95, 11.98], [-3.36, 5.39, 12.42], [1.68, 2.91, 12.42], [-5.04, 6.83, 12.87], [-3.36, 5.09, 14.66], [-5.04, 6.53, 15.1], [-3.36, 9.01, 15.1], [0.0, 3.0, 15.55], [-5.04, 6.23, 17.34], [-3.36, 7.66, 17.78], [-5.04, 5.18, 17.78], [1.68, 4.13, 18.22], [-3.35, 7.44, 20.03], [1.67, 3.88, 20.49], [-3.35, 6.41, 20.47], [0.03, 0.31, 20.91], [1.68, 3.48, 22.78], [-0.04, 0.09, 23.18], [1.62, 2.51, 23.29], [-5.12, 6.37, 23.76], [-1.68, 1.58, 6.62], [-0.0, 2.96, 7.06], [1.68, 5.53, 6.98], [-1.68, 4.42, 7.39], [-0.0, 2.78, 9.3], [-1.68, 4.23, 9.7], [-0.0, 1.74, 9.74], [-0.0, 0.69, 10.17], [-1.68, 3.95, 11.98], [0.0, 0.42, 12.42], [-1.68, 2.91, 12.42], [-1.68, 1.86, 12.87], [0.0, 0.12, 14.66], [-1.68, 1.56, 15.1], [0.0, 4.04, 15.1], [-3.36, 3.0, 15.55], [-1.68, 1.26, 17.34], [0.0, 2.7, 17.78], [1.68, 5.18, 17.78], [-1.68, 4.13, 18.22], [-0.01, 2.41, 20.06], [-1.72, 3.84, 20.5], [0.01, 1.37, 20.49], [-0.06, 5.27, 20.91], [-1.81, 3.74, 22.79], [-0.04, 5.0, 23.18], [-1.79, 2.52, 22.93], [-1.73, 1.47, 22.97], [-0.61, 2.73, 36.59], [-2.56, 2.31, 35.75], [-1.45, 1.48, 34.06], [-0.05, 6.04, 33.21], [-0.61, 2.72, 31.52], [-2.57, 2.31, 30.68], [-1.45, 1.49, 28.98], [-0.06, 6.04, 28.12], [1.07, 5.21, 26.43], [-2.54, 2.32, 25.79], [1.07, 5.21, 36.59], [-0.88, 4.8, 35.75], [0.23, 3.97, 34.06], [-1.73, 3.55, 33.21], [1.07, 5.21, 31.52], [-0.89, 4.8, 30.68], [0.23, 3.97, 28.98], [-1.73, 3.56, 28.14], [-0.61, 2.73, 26.4], [-0.88, 4.76, 25.76], [-2.84, 4.38, 36.59], [-4.8, 3.97, 35.75], [-3.69, 3.14, 34.06], [-2.29, 7.69, 33.21], [-2.85, 4.38, 31.52], [-4.81, 3.97, 30.68], [-3.69, 3.13, 28.97], [-2.29, 7.69, 28.11], [-1.17, 6.86, 26.25], [-4.81, 3.99, 25.75], [-1.17, 6.87, 36.59], [-3.12, 6.45, 35.75], [-2.01, 5.62, 34.06], [-3.97, 5.21, 33.21], [-1.17, 6.86, 31.52], [-3.13, 6.45, 30.68], [-2.01, 5.63, 28.97], [-3.97, 5.21, 28.12], [-2.85, 4.37, 26.42], [-3.15, 6.43, 25.78], [-5.08, 6.04, 36.59], [-0.32, 0.66, 35.75], [-5.93, 4.79, 34.06], [2.19, 4.38, 33.21], [-5.09, 6.04, 31.52], [-0.33, 0.66, 30.68], [-5.92, 4.8, 28.97], [2.19, 4.38, 28.15], [-3.41, 8.52, 26.41], [-0.35, 0.63, 25.76], [-3.4, 8.52, 36.59], [1.35, 3.14, 35.75], [-4.25, 7.28, 34.06], [0.51, 1.9, 33.21], [-3.41, 8.52, 31.52], [1.35, 3.14, 30.68], [-4.25, 7.27, 28.97], [0.51, 1.89, 28.12], [-5.09, 6.04, 26.32], [1.35, 3.18, 25.8]], "largest_force_eV_per_A": 0.054}, "run_times": ["structure search with the learned potential PET-MAD and D3 (144 atoms): 412 s on 16 vCPUs (AMD EPYC).", "r²SCAN+rVV10 potentials and edges of a bulk crystal in our DFT code (4 atoms): 4 s on 16 vCPUs (AMD EPYC).", "HSE06 band edges of a bulk crystal in our DFT code (4 atoms): 9 s on 16 vCPUs (Intel Xeon).", "r²SCAN+rVV10 relaxation of a slab in our DFT code, 3 runs (60 to 144 atoms): 40 to 357 s each on 16 vCPUs (AMD EPYC, Intel Xeon).", "r²SCAN+rVV10 single point of a slab in our DFT code, 3 runs (60 to 144 atoms): 33 to 254 s each on 16 vCPUs (AMD EPYC)."]}